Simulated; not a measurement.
{"material": "A monolayer of CuGaP₂Se₆, of CuInP₂S₆'s type, with added electrons or holes", "series": ["A monolayer of CuGaP₂Se₆, of CuInP₂S₆'s type: the density of added electrons changes"], "method": "Plane-wave PAW DFT in VASP, for free-standing layers, in r²SCAN+rVV10, PBEsol, PBEsol with spin–orbit coupling and LDA at 600 eV and 15×15 k-points. Each method's structures were relaxed with no field or carriers, and their atoms are held, so only the electrons respond. Electrons are added, or for a negative density taken away, with Fermi–Dirac fillings at 300 K and a truncated Coulomb interaction. So their field is the same on both sides, as between two distant, equal gates. A point is null where that field would pull the electrons out into the vacuum. Energies are the electrons' free energies. There is no magnetism, and spin–orbit coupling only where it's named, though it can decide which valleys the carriers fill. VASP's BRMIX warning comes at the first mixing, since the runs start from neutral atoms. At −1 and +1×10¹³ electrons/cm² the carriers can fill light pockets, so all but the energies are from 27×27 k-points. Each layer's type of structure is assumed, and it may never have been made in that form. The FFT grids are set by hand, so that compared runs share them, and VASP warns wherever one is under its accurate size.", "definitions": "The cell is hexagonal, with 10 atoms. The polar shift is the height of the mobile ion (Cu or Ag) over the middle of the chalcogens' two planes. The top of the reversal is the highest point of the path by which every cell reverses at once, with the lattice held and with no field or carriers. The opposite polarity is the polar form's mirror image, with the opposite steps. The potential's step is the electrostatic potential in the vacuum above less that below, and so is positive where the dipole points up. With carriers, each side's sloping potential is carried on to the plane midway between the outermost atoms. Each list runs over the stated points.", "known_errors": ["The response to carriers wasn't checked against measurements in these layers.", "With the atoms held, the lattice's own response is missing."], "added_electrons_1e13_per_cm2": [-10, -3, -1, 0, 1, 3], "polar form": {"potential's_step_mV": {"r²SCAN+rVV10": [384.5, 380.5, 370.8, 360.9, 351.1, 334.5], "PBEsol": [339.3, 346.0, 339.5, 331.7, 322.8, 309.1], "PBEsol with spin–orbit coupling": [334.5, 343.5, 338.2, 330.4, 321.5, 308.1], "LDA": [339.9, 348.0, 339.0, 330.2, 324.2, 315.9]}, "Fermi_level_over_the_carriers'_band_edge_meV": {"r²SCAN+rVV10": [-92.0, -23.0, 11.0, null, 127.0, 303.0], "PBEsol": [-109.0, -38.0, 2.0, null, 155.0, 352.0], "PBEsol with spin–orbit coupling": [-174.0, -96.0, -46.0, null, 153.0, 345.0], "LDA": [-132.0, -53.0, -6.0, null, 157.0, 347.0]}}, "energies_meV_per_cell": {"the top of the reversal over the polar form": {"r²SCAN+rVV10": [-73.88, 35.47, 71.23, 89.82, 90.09, 86.83], "PBEsol": [-106.53, -13.46, 16.33, 31.68, 31.95, 28.03], "LDA": [-60.59, -4.15, 13.57, 22.49, 23.91, 22.76]}}, "r²SCAN+rVV10_structure_of_the_polar_form": {"cell_A": [[5.4708, -3.1586, 0.0], [5.4708, 3.1586, 0.0], [0.0, 0.0, 18.0]], "fractional_positions": {"Cu": "0.3333 0.3333 0.5697", "Ga": "0.6667 0.6667 0.4869", "P": "0.0000 0.0000 0.5605; 0.0000 0.0000 0.4370", "Se": "0.9613 0.3546 0.5948; 0.6685 0.3373 0.4057; 0.6841 0.9613 0.5948; 0.9942 0.6685 0.4057; 0.3546 0.6841 0.5948; 0.3373 0.9942 0.4057"}}, "run_times": ["r²SCAN+rVV10 relaxation in VASP, 10 runs (10 atoms): 527 to 1,912 s each on 16 vCPUs (AMD EPYC).", "r²SCAN+rVV10 relaxation in VASP, 2 runs (10 atoms): 1,243 to 1,520 s each on 32 vCPUs (AMD EPYC).", "r²SCAN+rVV10 elastic band in VASP, 2 runs (10 atoms): 807 to 1,814 s each on 32 vCPUs (AMD EPYC).", "r²SCAN+rVV10 single point with carriers in VASP, 14 runs (10 atoms): 197 to 851 s each on 32 vCPUs (AMD EPYC, Intel Xeon).", "PBEsol relaxation in VASP, 2 runs (10 atoms): 370 to 861 s each on 8 vCPUs (AMD EPYC, Intel Xeon).", "PBEsol relaxation in VASP, 6 runs (10 atoms): 713 to 1,392 s each on 16 vCPUs (AMD EPYC, Intel Xeon).", "PBEsol elastic band in VASP, 3 runs (10 atoms): 1,076 to 2,297 s each on 32 vCPUs (AMD EPYC, Intel Xeon).", "PBEsol single point with carriers in VASP, 14 runs (10 atoms): 129 to 526 s each on 32 vCPUs (AMD EPYC, Intel Xeon).", "PBEsol single point with carriers and spin–orbit coupling in VASP, 8 runs (10 atoms): 950 to 4,170 s each on 32 vCPUs (AMD EPYC, Intel Xeon).", "LDA relaxation in VASP, 2 runs (10 atoms): 313 to 704 s each on 8 vCPUs (AMD EPYC, Intel Xeon).", "LDA relaxation in VASP, 6 runs (10 atoms): 590 to 1,097 s each on 16 vCPUs (AMD EPYC, Intel Xeon).", "LDA elastic band in VASP, 2 runs (10 atoms): 1,344 to 1,865 s each on 32 vCPUs (AMD EPYC, Intel Xeon).", "LDA single point with carriers in VASP, 14 runs (10 atoms): 126 to 476 s each on 32 vCPUs (AMD EPYC, Intel Xeon)."]}